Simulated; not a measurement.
{"material": "I4/mmm ZrAl₃(001) on F-43m InSb(100)", "family": "metals on semiconductors and insulators", "design": {"substrate": "InSb", "film": "ZrAl3", "fit": 1}, "method": "One abrupt interface between two stoichiometric slabs in vacuum, at 0 K, with the film strained to the substrate. Indices are on the axes of each space group's standard setting. Each crystal was relaxed beforehand in r²SCAN+rVV10 in VASP. The learned potential PET-MAD ranked its faces and endings, and with D3 chose the arrangement, and but for magnetic metals and some other magnets set the film's thinning and inner displacements and each slab's far face, which DFT holds as they are. r²SCAN+rVV10 in our DFT code (PAW, 480 eV, dipole correction) relaxed up to 6 Å on each side of the interface, and the same atoms of each slab alone, for up to three pairs of endings. The values are those of the pair with the highest work of separation less the cost of its two cuts, which is the potential's less what the bare slabs gain in DFT. Band edges are those of the unstrained bulk crystals in HSE06, plus any spin–orbit shift from r²SCAN in VASP, lined up by the atoms' potentials in each slab's middle, and followed to the interface along any field there.", "check_against_measurements": {"summary": "The barriers were compared with published measurements on 249 pairs, whatever face was measured and with a pair's two barriers related by its measured gap, and were 0.45 eV off for electrons and 0.53 for holes (root mean square), with the largest misses on wide gaps. Their differences between two substrates under one metal beat predicting none, though for electrons only narrowly without the gaps of over 5 eV, but those between two metals on one substrate didn't: they were 0.44 eV off against 0.38, though 70% of those measured at 0.2 eV or more had the right sign. The works were compared with those of 62 pairs, mostly from liquid drops on ceramics or glass and then raised by 28% (the median by which the solid metals' calculated surface energies exceed their liquids' measured surface tensions), and were 0.76 J/m² too high on average, most of all on nitrides, SiC and diamond, and their differences were worse than predicting none (1.04 against 0.54 J/m²). The dipole is unchecked. Where two metals' barriers were calculated to differ by 0.65 eV or more, the measured difference was typically a third of that, so a ranking of metals is the calculation's, and may not hold in real contacts. The 25 electron barriers that were calculated at 0.6 eV or less, with 1.5 eV or more for holes, were 0.5 eV too low on average. About a fifth of the library was added after this comparison: most of its magnets, ordered alloys and semimetals, every crystal of over 24 atoms, and those with Pr, Nd or a noble gas. Eleven electron barriers with those metals, seven of them Cr's, were then 0.77 eV off, or 0.43 without Cr on BN, which was 2.2 eV too low. Three more were stopped unfinished.", "properties": {"electron barrier": {"bar": "missed, with an error in a change of substrate of 0.63 eV, against a bar of 0.40 and 1.31 for predicting no change", "least_change_taken_as_resolved": "0.65 eV"}, "hole barrier": {"bar": "missed, with an error in a change of substrate of 0.80 eV, against a bar of 0.40 and 1.71 for predicting no change", "least_change_taken_as_resolved": "0.8 eV"}}, "failed": {"a barrier's change between two metals on one substrate": "an error of 0.44 eV, against a bar of 0.40 and 0.38 for predicting no change", "work of separation": "an error in a change of 1.04 J/m², against a bar of 0.45 and 0.54 for predicting no change"}}, "known_limit": "Against measurements of liquid metals on crystals with a gap, this method's works of separation did worse than predicting no change. They are those of ideal, clean faces, and can be many times the measured ones, above all on diamond, SiC and nitrides. Our DFT code often warns that a k-mesh, which is shifted off Γ, lacks the crystal's symmetry. For 107 bulk crystals with that warning, the HSE06 gaps were within 0.1 eV of VASP's. Its effect on the slabs is untested.", "warnings": ["Nothing tests how far the two crystals would react in time, or whether this interface could be grown. Other faces, endings or oxygen contents can give very different values."], "caution": "Some of these results are doubtful; see the notes after them.", "substrate": {"formula": "InSb", "space_group": "F-43m", "lattice_lengths_A": [6.528, 6.528, 6.528], "face": "(100)", "cells_in_the_ending": 2, "outer_planes_before_relaxing": "Sb, In₂ at 1.6 Å", "on_the_relaxed_bare_face": "each element's outermost atom lies at a depth of 0.0 Å for Sb and 2.1 Å for In", "hse06_gap_eV": 0.09, "r2scan_rvv10_gap_without_spin_orbit_coupling_eV": 0.09, "spin_orbit_coupling_included": true, "bare_ionisation_energy_eV": 5.18, "bare_electron_affinity_eV": 5.09}, "film": {"formula": "ZrAl3", "space_group": "I4/mmm", "lattice_lengths_A": [3.994, 3.994, 17.179], "face": "(001)", "cells_in_the_ending": 1, "outer_planes_before_relaxing": "ZrAl, Al₂ at 2.2 Å", "on_the_relaxed_bare_face": "each element's outermost atom lies at a depth of 0.0 Å for Al and 0.2 Å for Zr", "note": "The lattice lengths are the unstrained crystal's, and the bare levels the strained film's.", "bare_work_function_eV": 4.24}, "fit": "5 cells of ZrAl₃(001) on 4 of InSb(100), with [120] along [01-1], in 85.2 Å² and 136 atoms; the film is strained by +3.4% and +3.4% in the plane and −1.9% along its normal", "values": {"electron_barrier_eV": 0.07, "hole_barrier_eV": 0.02, "work_of_separation_J_per_m2": 1.9, "shortest_distance_across_A": 2.83, "interface_dipole_eV": -0.92}, "standard_errors": {}, "definitions": {"electron_barrier_eV": "The substrate's conduction edge less the Fermi level.", "hole_barrier_eV": "The Fermi level less the substrate's valence edge.", "work_of_separation_J_per_m2": "The energy to part the interface into two relaxed slabs, with the film still strained.", "shortest_distance_across_A": "The shortest distance between an atom of the substrate and one of the film.", "interface_dipole_eV": "How far joining raises the film's levels against the substrate's, from where a common vacuum level puts them."}, "search": ["the learned potential PET-MAD, with D3's dispersion, relaxed 32 placings of 4 pairs of endings, and has a work of separation of 1.78 J/m² for this one", "InSb(100) is made neutral by a partly filled outer plane, and ends, before relaxing and in 2 cells of its face, in Sb, In₂ at 1.6 Å", "ZrAl₃ ends, before relaxing and in one cell of its face, in ZrAl, Al₂ at 2.2 Å"], "other_endings": ["in the same DFT with InSb ending in In, Sb₂ at 1.6 Å, which ranks 0.09 J/m² behind: electron barrier 0.06 eV, hole barrier 0.03 eV, dipole −0.11 eV and work of separation 1.52 J/m², with a bare ionisation energy of 4.38 eV for InSb and Al–Sb nearest across (its joined cell's furthest atom, of Sb, moved 2.47 Å; less sure, for charge in r²SCAN's own bands, a rearranged joined cell and a rearranged bare slab)", "in the same DFT with ZrAl₃ ending in Al₂, ZrAl at 2.2 Å, which ranks 0.23 J/m² behind: electron barrier −0.05 eV, hole barrier 0.14 eV, dipole −0.70 eV and work of separation 1.69 J/m², with a bare work function of 4.34 eV for ZrAl₃ and Al–Sb nearest across (its joined cell's furthest atom, of Sb, moved 1.09 Å; less sure, for a field in a slab and a negative barrier)"], "bonding": "shortest distance across 2.83 Å (Al–Sb, the film's atom first); contacts within 1.17 times their covalent radii and 0.7 Å of both atoms' shortest: Al–Sb 4.7 per nm² at 2.83–3.02 Å, Zr–Sb 4.7 per nm² at 2.88–3.04 Å, Al–In 2.3 per nm² at 2.97–3.01 Å, Zr–In 7.0 per nm² at 3.03–3.31 Å", "structure": {"cell_A": [[0.0, 9.231, 0.0], [-9.231, 0.0, 0.0], [0.0, 0.0, 51.84]], "symbols": "Sb In In Sb Sb In In Sb Sb In In Sb Sb In In Sb Sb In In Sb Sb In In Sb Sb In In Sb Sb In In Sb Sb In In Sb Sb In In Sb Sb In In Sb Sb In In Sb Sb In In Sb Sb In In Sb Al Al Al Zr Al Al Zr Al Al Al Al Zr Al Al Zr Al Al Al Al Zr Al Al Zr Al Al Al Al Zr Al Al Zr Al Al Al Al Zr Al Al Zr Al Al Al Al Zr Al Al Zr Al Al Al Al Zr Al Al Zr Al Al Al Al Zr Al Al Zr Al Al Al Al Zr Al Al Zr Al Al Al Al Zr Al Al Zr Al", "substrate_atoms": 56, "positions_from_the_learned_potential_A": [[-9.23, 2.3, 6.61], [-9.23, 0.55, 8.72], [-9.23, 4.05, 8.72], [-6.92, 4.62, 10.25], [-2.3, 4.62, 10.25], [-2.29, 6.93, 11.91], [-2.33, 2.31, 11.91], [-9.23, 2.31, 13.53], [-9.23, 6.92, 13.53], [-0.0, 0.0, 15.16], [0.0, 4.62, 15.16], [-6.92, 4.62, 16.8], [-2.31, 4.62, 16.8], [-6.92, 2.31, 18.43], [-2.31, 2.31, 18.43], [-0.0, 2.31, 20.06], [0.0, 6.92, 20.06], [-0.0, 0.0, 21.69], [0.0, 4.62, 21.69], [-6.92, 4.62, 23.32], [-2.31, 4.62, 23.32], [-7.05, 2.25, 24.96], [-6.85, 6.96, 24.93], [-0.07, 2.4, 26.68], [-9.15, 7.08, 26.56], [-0.81, 0.11, 28.28], [-8.5, 4.83, 28.2], [-2.29, 4.1, 28.65], [-4.61, 6.92, 6.61], [-4.61, 5.17, 8.72], [-4.61, 8.66, 8.72], [-2.3, 0.0, 10.25], [-6.92, 0.0, 10.25], [-6.9, 2.31, 11.91], [-6.94, 6.93, 11.91], [-4.62, 6.92, 13.53], [-4.62, 2.31, 13.53], [-4.62, 4.62, 15.16], [-4.62, 0.0, 15.16], [-2.31, 0.0, 16.8], [-6.92, 0.0, 16.8], [-2.31, 6.92, 18.43], [-6.92, 6.92, 18.43], [-4.62, 6.92, 20.06], [-4.62, 2.31, 20.06], [-4.62, 4.62, 21.69], [-4.62, 0.0, 21.69], [-2.31, 0.0, 23.32], [-6.92, 0.0, 23.32], [-2.22, 6.89, 24.91], [-2.39, 2.35, 25.01], [-4.51, 6.98, 26.52], [-4.78, 2.37, 26.65], [-5.27, 4.81, 28.21], [-3.94, 0.07, 28.16], [-7.01, 8.57, 28.67], [-3.43, 1.15, 45.23], [-4.36, 7.61, 45.23], [-8.05, 1.14, 43.2], [-5.28, 0.22, 43.1], [-4.36, 7.6, 41.1], [-3.43, 1.15, 41.1], [-5.28, 0.22, 39.13], [-2.51, 8.53, 38.98], [-4.35, 7.6, 36.9], [-3.43, 1.14, 36.9], [-5.28, 0.22, 34.85], [-2.51, 8.54, 34.67], [-7.13, 8.52, 32.71], [-6.18, 2.05, 32.69], [-8.08, 1.15, 30.75], [-5.27, 0.2, 30.74], [-8.97, 2.99, 45.23], [-0.66, 0.22, 45.23], [-4.36, 2.99, 43.2], [-1.59, 2.07, 43.1], [-0.67, 0.22, 41.1], [-8.97, 2.99, 41.1], [-1.58, 2.07, 39.13], [-8.04, 1.14, 38.98], [-0.66, 0.22, 36.9], [-8.97, 2.99, 36.9], [-1.58, 2.07, 34.89], [-8.04, 1.15, 34.68], [-3.42, 1.17, 32.7], [-2.53, 3.93, 32.73], [-4.35, 3.0, 30.69], [-1.58, 2.11, 30.67], [-1.59, 6.68, 45.23], [-2.51, 3.92, 45.23], [-6.2, 6.68, 43.2], [-3.43, 5.76, 43.1], [-2.51, 3.91, 41.1], [-1.59, 6.68, 41.1], [-3.43, 5.76, 39.13], [-0.66, 4.84, 38.98], [-2.51, 3.91, 36.9], [-1.58, 6.68, 36.9], [-3.43, 5.76, 34.87], [-0.65, 4.84, 34.69], [-5.25, 4.83, 32.69], [-4.38, 7.63, 32.69], [-6.23, 6.6, 30.71], [-3.41, 5.81, 30.67], [-7.12, 8.53, 45.23], [-8.05, 5.76, 45.23], [-2.51, 8.53, 43.2], [-8.97, 7.61, 43.1], [-8.05, 5.76, 41.1], [-7.13, 8.53, 41.1], [-8.97, 7.61, 39.13], [-6.2, 6.68, 38.98], [-8.04, 5.76, 36.9], [-7.12, 8.53, 36.9], [-8.96, 7.61, 34.88], [-6.18, 6.68, 34.67], [-1.61, 6.71, 32.74], [-0.64, 0.21, 32.72], [-2.47, 8.59, 30.73], [-8.98, 7.58, 30.65], [-5.28, 4.84, 45.23], [-6.2, 2.07, 45.23], [-0.67, 4.84, 43.2], [-7.12, 3.91, 43.1], [-6.2, 2.07, 41.1], [-5.28, 4.84, 41.1], [-7.12, 3.91, 39.13], [-4.35, 2.99, 38.98], [-6.2, 2.06, 36.9], [-5.27, 4.84, 36.9], [-7.11, 3.91, 34.89], [-4.36, 2.98, 34.68], [-8.98, 2.97, 32.74], [-8.02, 5.76, 32.74], [-0.64, 4.87, 30.88], [-7.15, 3.87, 30.66]], "relaxed_positions_A": [[-9.23, 2.3, 6.61], [-9.23, 0.55, 8.72], [-9.23, 4.05, 8.72], [-6.92, 4.62, 10.25], [-2.3, 4.62, 10.25], [-2.29, 6.93, 11.91], [-2.33, 2.31, 11.91], [-9.23, 2.31, 13.53], [-9.23, 6.92, 13.53], [0.0, 0.0, 15.16], [0.0, 4.62, 15.16], [-6.92, 4.62, 16.8], [-2.31, 4.62, 16.8], [-6.92, 2.31, 18.43], [-2.31, 2.31, 18.43], [0.0, 2.31, 20.06], [0.0, 6.92, 20.06], [0.0, 0.0, 21.69], [0.0, 4.62, 21.69], [-6.92, 4.62, 23.32], [-2.31, 4.62, 23.32], [-7.02, 2.25, 24.96], [-6.84, 6.96, 24.95], [-0.07, 2.39, 26.63], [-9.16, 7.09, 26.58], [-0.79, 0.14, 28.33], [-8.53, 4.82, 28.21], [-2.32, 4.05, 28.74], [-4.61, 6.92, 6.61], [-4.61, 5.17, 8.72], [-4.61, 8.66, 8.72], [-2.3, 0.0, 10.25], [-6.92, 0.0, 10.25], [-6.9, 2.31, 11.91], [-6.94, 6.93, 11.91], [-4.62, 6.92, 13.53], [-4.62, 2.31, 13.53], [-4.62, 4.62, 15.16], [-4.62, 0.0, 15.16], [-2.31, 0.0, 16.8], [-6.92, 0.0, 16.8], [-2.31, 6.92, 18.43], [-6.92, 6.92, 18.43], [-4.62, 6.92, 20.06], [-4.62, 2.31, 20.06], [-4.62, 4.62, 21.69], [-4.62, 0.0, 21.69], [-2.31, 0.0, 23.32], [-6.92, 0.0, 23.32], [-2.21, 6.89, 24.92], [-2.4, 2.35, 25.0], [-4.49, 6.91, 26.53], [-4.76, 2.33, 26.65], [-5.36, 4.75, 28.26], [-3.9, -0.0, 28.16], [-6.99, 8.63, 28.71], [-3.43, 1.16, 45.33], [-4.36, 7.63, 45.33], [-8.05, 1.16, 43.3], [-5.28, 0.24, 43.2], [-4.36, 7.62, 41.2], [-3.43, 1.16, 41.2], [-5.28, 0.24, 39.23], [-2.51, 8.55, 39.08], [-4.35, 7.62, 37.0], [-3.43, 1.16, 37.0], [-5.28, 0.24, 34.89], [-2.52, 8.56, 34.75], [-7.13, 8.54, 32.77], [-6.19, 2.08, 32.76], [-8.06, 1.17, 30.79], [-5.27, 0.24, 30.79], [-8.97, 3.01, 45.33], [-0.66, 0.24, 45.33], [-4.36, 3.01, 43.3], [-1.59, 2.09, 43.2], [-0.67, 0.24, 41.2], [-8.97, 3.01, 41.2], [-1.58, 2.09, 39.23], [-8.05, 1.16, 39.08], [-0.66, 0.24, 37.0], [-8.97, 3.01, 37.0], [-1.58, 2.09, 34.92], [-8.04, 1.16, 34.76], [-3.41, 1.19, 32.76], [-2.52, 3.94, 32.79], [-4.35, 3.03, 30.76], [-1.57, 2.11, 30.75], [-1.59, 6.7, 45.33], [-2.51, 3.94, 45.33], [-6.21, 6.7, 43.3], [-3.43, 5.78, 43.2], [-2.51, 3.93, 41.2], [-1.59, 6.7, 41.2], [-3.43, 5.78, 39.23], [-0.66, 4.86, 39.08], [-2.51, 3.93, 37.0], [-1.58, 6.7, 37.0], [-3.43, 5.78, 34.92], [-0.66, 4.86, 34.77], [-5.25, 4.86, 32.75], [-4.37, 7.64, 32.75], [-6.23, 6.66, 30.76], [-3.41, 5.85, 30.7], [-7.13, 8.55, 45.33], [-8.05, 5.78, 45.33], [-2.51, 8.55, 43.3], [-8.97, 7.63, 43.2], [-8.05, 5.78, 41.2], [-7.13, 8.55, 41.2], [-8.97, 7.62, 39.23], [-6.2, 6.7, 39.08], [-8.05, 5.78, 37.0], [-7.12, 8.55, 37.0], [-8.97, 7.62, 34.92], [-6.19, 6.7, 34.75], [-1.61, 6.73, 32.8], [-0.66, 0.24, 32.77], [-2.48, 8.6, 30.78], [-8.99, 7.6, 30.71], [-5.28, 4.86, 45.33], [-6.2, 2.09, 45.33], [-0.67, 4.86, 43.3], [-7.13, 3.93, 43.2], [-6.21, 2.09, 41.2], [-5.28, 4.86, 41.2], [-7.12, 3.93, 39.23], [-4.35, 3.01, 39.08], [-6.2, 2.08, 37.0], [-5.28, 4.86, 37.0], [-7.12, 3.93, 34.93], [-4.35, 3.0, 34.75], [-8.97, 3.0, 32.8], [-8.03, 5.79, 32.8], [-0.64, 4.89, 30.92], [-7.14, 3.9, 30.71]], "largest_force_eV_per_A": 0.025}, "notes_on_the_results": {"warnings": ["The slab of InSb carries a field, by which its levels are put 0.29 eV higher at the interface than in its middle. The values are less sure for that.", "InSb's bare levels, and so the dipole, are those of its partly filled plane, and may be far from a real surface's. So may the line-up, where the crystals hardly bond.", "r²SCAN inverts InSb's bands, at least with spin–orbit coupling, so its shifts are those of its p and s levels at Γ, which were told apart once beforehand. Its edges are less sure for that.", "The joined cell has rearranged, moving an atom of Sb in InSb by 1.3 Å, and another search could end elsewhere."]}, "run_times": ["structure search with the learned potential PET-MAD and D3 (136 atoms): 413 s on 16 vCPUs (AMD EPYC).", "r²SCAN+rVV10 potentials and edges of a bulk crystal in our DFT code (2 atoms): 5 s on 16 vCPUs (AMD EPYC).", "HSE06 band edges of a bulk crystal in our DFT code (2 atoms): 6 s on 16 vCPUs (AMD EPYC).", "r²SCAN+rVV10 relaxation of a slab in our DFT code, 7 runs (56 to 136 atoms): 37 to 531 s each on 16 vCPUs (AMD EPYC, Intel Xeon).", "r²SCAN+rVV10 single point of a slab in our DFT code, 7 runs (56 to 136 atoms): 42 to 1,008 s each on 16 vCPUs (AMD EPYC, Intel Xeon)."]}